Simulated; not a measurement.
{"formula": "LaBiGeO5", "space_group": "Pbca", "property": "Bader charges", "method": {"name": "r²SCAN, with Bader's analysis of the density", "program": "our DFT code", "known_error": "In our tests on over 100 crystals, our DFT code's and VASP's mean charges of an element differed by 0.01 e in the median, and by about 0.3 e at most, in perchlorates, where our DFT code's match a calculation with all the electrons."}, "notes": ["Sites are numbered by element in the order of the structure's list, and are given only where an element's atoms differ by 0.05 e or more.", "A Bader charge is not an oxidation state: in a salt it's usually smaller, and in an alloy it also counts how the atoms share the space.", "Our own script averages the atoms' charges, and gives any maximum of the density on a bond between two like atoms of a non-metal or metalloid to those atoms.", "The values leave out spin–orbit coupling.", "The remaining notes are on the crystal's structure and ground state.", "With spin–orbit coupling a gap in r²SCAN is usually too narrow, so it needn't be nearer the real one than the gap without."], "caution": "The crystal's structure or ground state is in some doubt; see the notes after the results.", "values": {"mean_charges_e": {"La": 2.23, "Bi": 1.95, "Ge": 2.44, "O": -1.32}, "charges_of_unlike_sites_e": {"O1": -1.31, "O2": -1.34, "O3": -1.33, "O4": -1.35, "O5": -1.28}, "mean_basin_volumes_Å3": {"La": 18.3, "Bi": 21.3, "Ge": 8.1, "O": 15.3}}, "structure": {"cell": {"a": 5.542, "b": 15.465, "c": 11.601}, "sites": [["La", "8c", 0.0102, 0.0531, 0.1402], ["Bi", "8c", 0.0526, 0.7406, 0.1539], ["Ge", "8c", 0.0111, 0.1016, 0.5926], ["O", "8c", 0.0636, 0.1986, 0.671], ["O", "8c", 0.1216, 0.5233, 0.8196], ["O", "8c", 0.1726, 0.6307, 0.0256], ["O", "8c", 0.2006, 0.5704, 0.5436], ["O", "8c", 0.2435, 0.1569, 0.2628]], "relaxed_in": "r²SCAN", "starting_structure": "a guess, made by putting other elements into another crystal's structure, and relaxing or resizing it with learned potentials"}, "ground_state": {"method": "r²SCAN", "program": "our DFT code", "energy_above_hull_meV_per_atom": 0, "magnetic_order": "none"}, "notes_on_the_results": {"notes": ["The remaining notes are on the crystal's structure and ground state.", "The ground state's band edges weren't searched for again with spin–orbit coupling, so its gap with that may be too wide.", "Without spin–orbit coupling, a wide gap in r²SCAN of an oxide of Bi is typically within about 10% of the measured edge of absorption."]}, "run_times": {"this_property": ["Our DFT code, r²SCAN single point with Bader charges (64 atoms, 40 k-points): 59 s on 16 vCPUs (Intel Xeon)."]}}